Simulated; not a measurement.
{"material": "Amm2 KNbO₃(100) on Fm-3m PbS(100)", "family": "junctions of semiconductors and insulators", "design": {"substrate": "PbS", "film": "KNbO3", "fit": 1}, "method": "One abrupt interface between two stoichiometric slabs in vacuum, at 0 K, with the film strained to the substrate. Indices are on the axes of each space group's standard setting. Each crystal was relaxed beforehand in r²SCAN+rVV10 in VASP. The learned potential PET-MAD ranked its faces and endings, and with D3 chose the arrangement, and but for magnetic metals and some other magnets set the film's thinning and inner displacements and each slab's far face, which DFT holds as they are. r²SCAN+rVV10 in our DFT code (PAW, 480 eV, dipole correction) relaxed up to 6 Å on each side of the interface, and the same atoms of each slab alone, for up to three pairs of endings. The values are those of the pair with the highest work of separation less the cost of its two cuts, which is the potential's less what the bare slabs gain in DFT. Band edges are those of the unstrained bulk crystals in HSE06, plus any spin–orbit shift, lined up by the atoms' potentials in each slab's middle, and followed to the interface along any field there. The spin–orbit shifts of PbS are HSE06's own, on that build. They're how far the whole zone's edges move, against the mean potential, when the coupling is turned on. The spin–orbit shifts of KNbO₃ are from r²SCAN in VASP.", "check_against_measurements": {"summary": "The valence offsets were compared with published measurements on 103 pairs, whatever face was measured, and the conduction offsets on 40, many of them derived from measured gaps. They were 0.91 and 0.93 eV off (root mean square). Half of the valence offsets were within 0.38 eV, but 19 missed by over 1 eV, and the worst by 3.9 eV. Sorted afterwards, those with a face that is said to be made neutral by a partly filled plane, or with a warning of a field, did no better than predicting no change, and those with a gap of over 6 eV were about 1.2 eV off. The work and the dipole are unchecked. About a fifth of the library was added after this comparison: most of its magnets, ordered alloys and semimetals, every crystal of over 24 atoms, and those with Pr, Nd or a noble gas.", "properties": {"valence offset": {"bar": "missed, with a mean error in a change of 0.92 eV, against a bar of 0.35 and 1.76 for predicting no change", "least_change_taken_as_resolved": "0.95 eV"}, "conduction offset": {"bar": "missed, with a mean error in a change of 0.70 eV, against a bar of 0.35 and 1.42 for predicting no change", "least_change_taken_as_resolved": "0.95 eV"}}}, "known_limit": "Our DFT code often warns that a k-mesh, which is shifted off Γ, lacks the crystal's symmetry. For 107 bulk crystals with that warning, the HSE06 gaps were within 0.1 eV of VASP's. Its effect on the slabs is untested.", "warnings": ["Nothing tests how far the two crystals would react in time, or whether this interface could be grown. Other faces, endings or oxygen contents can give very different values."], "caution": "Some of these results are doubtful; see the notes after them.", "substrate": {"formula": "PbS", "space_group": "Fm-3m", "lattice_lengths_A": [5.944, 5.944, 5.944], "face": "(100)", "cells_in_the_ending": 1, "outer_planes_before_relaxing": "PbS, PbS at 3.0 Å", "on_the_relaxed_bare_face": "each element's outermost atom lies at a depth of 0.0 Å for Pb and 0.0 Å for S", "hse06_gap_eV": 0.3, "r2scan_rvv10_gap_without_spin_orbit_coupling_eV": 0.59, "spin_orbit_coupling_included": true, "bare_ionisation_energy_eV": 4.41, "bare_electron_affinity_eV": 4.1}, "film": {"formula": "KNbO3", "space_group": "Amm2", "lattice_lengths_A": [3.965, 5.683, 5.701], "face": "(100)", "cells_in_the_ending": 2, "outer_planes_before_relaxing": "KO, Nb₂O₄ at 2.0 Å", "on_the_relaxed_bare_face": "each element's outermost atom lies at a depth of 0.0 Å for K, 0.1 Å for O and 1.8 Å for Nb", "note": "The lattice lengths are the unstrained crystal's, and the bare levels the strained film's.", "hse06_gap_eV": 3.29, "r2scan_rvv10_gap_without_spin_orbit_coupling_eV": 2.38, "spin_orbit_coupling_included": true, "bare_ionisation_energy_eV": 5.89, "bare_electron_affinity_eV": 2.6}, "fit": "2 cells of KNbO₃(100) on 2 of PbS(100), with [001] along [001], in 35.3 Å² and 82 atoms; the film is strained by +4.6% and +4.3% in the plane and −2.5% along its normal", "values": {"valence_offset_eV": -3.07, "conduction_offset_eV": -0.08, "work_of_separation_J_per_m2": 0.4, "shortest_distance_across_A": 2.63, "interface_dipole_eV": -1.59, "alignment": "between types I and II, as the two conduction edges are nearly level"}, "standard_errors": {"valence_offset_eV": 0.2, "conduction_offset_eV": 0.2, "interface_dipole_eV": 0.2}, "definitions": {"valence_offset_eV": "The film's valence edge less the substrate's.", "conduction_offset_eV": "The film's conduction edge less the substrate's.", "work_of_separation_J_per_m2": "The energy to part the interface into two relaxed slabs, with the film still strained.", "shortest_distance_across_A": "The shortest distance between an atom of the substrate and one of the film.", "interface_dipole_eV": "How far joining raises the film's levels against the substrate's, from where a common vacuum level puts them.", "standard_errors": "Rough allowances for tied endings, a field in a slab, charge in r²SCAN's bands or a semimetal's gap on the k-mesh. They aren't statistical, and leave out the method's own error."}, "search": ["the learned potential PET-MAD, with D3's dispersion, relaxed 32 placings, and has a work of separation of 0.42 J/m² for this one", "PbS ends, before relaxing and in one cell of its face, in PbS, PbS at 3.0 Å", "KNbO₃(100) is made neutral by a partly filled outer plane, and ends, before relaxing and in 2 cells of its face, in KO, Nb₂O₄ at 2.0 Å"], "other_endings": [], "bonding": "shortest distance across 2.63 Å (O–Pb, the film's atom first); contacts within 1.17 times their covalent radii and 0.7 Å of both atoms' shortest: K–S 2.8 per nm² at 3.00 Å", "structure": {"cell_A": [[4.203, 4.203, 0.0], [-4.203, 4.203, 0.0], [0.0, 0.0, 56.0]], "symbols": "Pb S Pb S Pb S Pb S Pb S Pb S Pb S Pb S Pb S Pb S Pb S Pb S Pb S Pb S Pb S Pb S K O Nb O O Nb O O K O K O Nb O O Nb O O K O K O Nb O O Nb O O K O K O Nb O O Nb O O K O K O Nb O O Nb O O O K", "substrate_atoms": 32, "positions_from_the_learned_potential_A": [[-2.1, 6.31, 6.54], [0.01, 0.01, 6.59], [-4.2, 4.2, 9.37], [-2.1, 6.3, 9.32], [2.1, 2.1, 12.47], [0.0, 0.0, 12.47], [0.0, 0.0, 15.45], [2.1, 2.1, 15.45], [2.1, 2.1, 18.42], [0.0, 0.0, 18.42], [0.0, 0.0, 21.39], [-2.1, 6.3, 21.39], [-2.1, 6.3, 24.42], [-0.01, 8.4, 24.49], [-4.09, 4.2, 27.21], [-2.12, 6.18, 27.24], [-2.1, 2.1, 6.54], [0.01, 4.21, 6.59], [0.0, 4.2, 9.37], [-2.1, 2.1, 9.32], [-2.1, 2.1, 12.47], [0.0, 4.2, 12.47], [-0.0, 4.2, 15.45], [-2.1, 2.1, 15.45], [2.1, 6.3, 18.42], [-0.0, 4.2, 18.42], [-0.0, 4.2, 21.39], [-2.1, 2.1, 21.39], [2.09, 6.29, 24.5], [-0.01, 4.21, 24.41], [-0.02, 4.34, 27.63], [2.01, 6.33, 27.29], [-1.89, 2.74, 49.46], [0.14, 0.55, 49.39], [0.32, 4.94, 47.37], [0.23, 6.76, 47.59], [2.14, 4.85, 47.59], [0.45, 0.87, 47.68], [0.2, 2.77, 47.64], [-1.85, 4.82, 47.63], [-1.78, 2.84, 45.59], [0.16, 4.78, 45.52], [2.46, 2.88, 45.62], [0.2, 0.62, 45.55], [0.44, 5.07, 43.61], [0.28, 6.9, 43.61], [2.28, 4.91, 43.61], [0.44, 0.86, 43.61], [0.28, 2.7, 43.61], [-1.93, 4.91, 43.61], [-1.75, 2.87, 41.68], [0.17, 4.79, 41.68], [2.45, 2.87, 41.68], [0.17, 0.59, 41.68], [0.44, 5.07, 39.74], [0.28, 6.9, 39.75], [2.28, 4.91, 39.74], [0.44, 0.86, 39.74], [0.28, 2.7, 39.75], [-1.93, 4.91, 39.74], [-1.75, 2.87, 37.81], [0.17, 4.79, 37.81], [2.45, 2.87, 37.81], [0.17, 0.59, 37.81], [0.44, 5.07, 35.88], [0.28, 6.9, 35.88], [2.28, 4.91, 35.88], [0.44, 0.86, 35.88], [0.28, 2.7, 35.88], [-1.93, 4.91, 35.88], [-1.74, 2.88, 33.88], [0.21, 4.83, 33.9], [2.42, 2.84, 33.92], [0.15, 0.56, 33.96], [0.45, 5.08, 31.85], [0.21, 6.96, 31.87], [2.34, 4.84, 31.88], [0.34, 0.76, 32.13], [0.25, 2.57, 31.93], [-2.05, 4.86, 31.93], [0.13, 4.73, 30.1], [2.35, 2.77, 30.14]], "relaxed_positions_A": [[-2.1, 6.31, 6.54], [0.01, 0.01, 6.59], [-4.2, 4.2, 9.37], [-2.1, 6.3, 9.32], [2.1, 2.1, 12.47], [0.0, 0.0, 12.47], [0.0, 0.0, 15.45], [2.1, 2.1, 15.45], [2.1, 2.1, 18.42], [0.0, 0.0, 18.42], [0.0, 0.0, 21.39], [-2.1, 6.3, 21.39], [-2.09, 6.31, 24.38], [-0.0, 8.39, 24.51], [-4.08, 4.22, 27.23], [-2.12, 6.18, 27.22], [-2.1, 2.1, 6.54], [0.01, 4.21, 6.59], [0.0, 4.2, 9.37], [-2.1, 2.1, 9.32], [-2.1, 2.1, 12.47], [0.0, 4.2, 12.47], [0.0, 4.2, 15.45], [-2.1, 2.1, 15.45], [2.1, 6.3, 18.42], [0.0, 4.2, 18.42], [0.0, 4.2, 21.39], [-2.1, 2.1, 21.39], [2.12, 6.3, 24.49], [0.0, 4.2, 24.43], [-0.01, 4.32, 27.49], [2.03, 6.3, 27.31], [-1.88, 2.75, 49.43], [0.15, 0.57, 49.36], [0.33, 4.96, 47.35], [0.24, 6.77, 47.56], [2.14, 4.87, 47.56], [0.46, 0.89, 47.66], [0.21, 2.79, 47.61], [-1.84, 4.83, 47.61], [-1.78, 2.85, 45.57], [0.16, 4.79, 45.5], [2.47, 2.89, 45.6], [0.2, 0.63, 45.52], [0.45, 5.08, 43.59], [0.29, 6.91, 43.59], [2.28, 4.92, 43.58], [0.45, 0.88, 43.59], [0.29, 2.71, 43.59], [-1.92, 4.92, 43.58], [-1.75, 2.89, 41.65], [0.18, 4.81, 41.65], [2.46, 2.89, 41.65], [0.18, 0.61, 41.65], [0.45, 5.08, 39.72], [0.29, 6.91, 39.72], [2.28, 4.92, 39.72], [0.45, 0.88, 39.72], [0.29, 2.71, 39.72], [-1.92, 4.92, 39.72], [-1.75, 2.89, 37.79], [0.18, 4.81, 37.79], [2.46, 2.89, 37.79], [0.18, 0.61, 37.79], [0.45, 5.08, 35.86], [0.29, 6.91, 35.86], [2.28, 4.92, 35.86], [0.45, 0.88, 35.86], [0.29, 2.71, 35.86], [-1.92, 4.92, 35.86], [-1.73, 2.9, 33.84], [0.2, 4.84, 33.9], [2.43, 2.86, 33.89], [0.16, 0.59, 33.93], [0.45, 5.08, 31.81], [0.21, 6.97, 31.85], [2.34, 4.84, 31.85], [0.33, 0.76, 32.09], [0.24, 2.58, 31.91], [-2.05, 4.87, 31.91], [0.12, 4.75, 30.08], [2.34, 2.77, 30.1]], "largest_force_eV_per_A": 0.035}, "notes_on_the_results": {"warnings": ["Spin–orbit coupling may close or invert PbS's gap, so its edges may be out by a few tenths of an eV.", "In the slab of KNbO₃, the elements' potentials have shifted from the bulk's by amounts that differ by 0.38 eV, and their mean places its edges.", "KNbO₃'s bare levels, and so the dipole, are those of its partly filled plane, and may be far from a real surface's. So may the line-up, where the crystals hardly bond.", "In r²SCAN's narrower gaps the two crystals' bands overlap, so charge that passes between them may make the offsets too small.", "The comparison with measurements had no search of the whole zone, and took every spin–orbit shift from r²SCAN, so it doesn't test how the edges of PbS are found here."]}, "run_times": ["structure search with the learned potential PET-MAD and D3 (82 atoms): 187 s on 16 vCPUs (Intel Xeon).", "r²SCAN+rVV10 potentials and edges of a bulk crystal in our DFT code, 2 runs (2 to 5 atoms): 5 to 8 s each on 16 vCPUs (AMD EPYC, Intel Xeon).", "HSE06 band edges of a bulk crystal in our DFT code, 2 runs (2 to 5 atoms): 6 to 8 s each on 16 vCPUs (AMD EPYC).", "r²SCAN+rVV10 relaxation of a slab in our DFT code, 3 runs (32 to 82 atoms): 35 to 335 s each on 16 vCPUs (AMD EPYC).", "r²SCAN+rVV10 single point of a slab in our DFT code, 3 runs (32 to 82 atoms): 26 to 66 s each on 16 vCPUs (AMD EPYC).", "HSE06 band edges of PbS, at listed points and over the zone, in our DFT code (2 atoms): 9 s on 16 vCPUs (AMD EPYC).", "HSE06 band edges of PbS over the zone, without and with spin–orbit coupling, each started from r²SCAN, in our DFT code (2 atoms): 54 s on 16 vCPUs (Intel Xeon).", "HSE06 band edges of KNbO₃, at listed points and over the zone, in our DFT code (5 atoms): 11 s on 16 vCPUs (Intel Xeon)."]}